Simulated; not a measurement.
{"material": "R-3m Bi₂Se₃(0001) on Ibam SiS₂(100)", "family": "junctions of semiconductors and insulators", "design": {"substrate": "SiS2", "film": "Bi2Se3", "fit": 1}, "method": "One abrupt interface between two stoichiometric slabs in vacuum, at 0 K, with the film strained to the substrate. Indices are on the axes of each space group's standard setting. Each crystal was relaxed beforehand in r²SCAN+rVV10 in VASP. The learned potential PET-MAD ranked its faces and endings, and with D3 chose the arrangement, and but for magnetic metals and some other magnets set the film's thinning and inner displacements and each slab's far face, which DFT holds as they are. r²SCAN+rVV10 in our DFT code (PAW, 480 eV, dipole correction) relaxed up to 6 Å on each side of the interface, and the same atoms of each slab alone, for up to three pairs of endings. The values are those of the pair with the highest work of separation less the cost of its two cuts, which is the potential's less what the bare slabs gain in DFT. Band edges are those of the unstrained bulk crystals in HSE06, plus any spin–orbit shift, lined up by the atoms' potentials in each slab's middle, and followed to the interface along any field there. The spin–orbit shifts of Bi₂Se₃ are HSE06's own, on that build. They're how far the whole zone's edges move, against the mean potential, when the coupling is turned on.", "check_against_measurements": {"summary": "The valence offsets were compared with published measurements on 103 pairs, whatever face was measured, and the conduction offsets on 40, many of them derived from measured gaps. They were 0.91 and 0.93 eV off (root mean square). Half of the valence offsets were within 0.38 eV, but 19 missed by over 1 eV, and the worst by 3.9 eV. Sorted afterwards, those with a face that is said to be made neutral by a partly filled plane, or with a warning of a field, did no better than predicting no change, and those with a gap of over 6 eV were about 1.2 eV off. The work and the dipole are unchecked. About a fifth of the library was added after this comparison: most of its magnets, ordered alloys and semimetals, every crystal of over 24 atoms, and those with Pr, Nd or a noble gas.", "properties": {"valence offset": {"bar": "missed, with a mean error in a change of 0.92 eV, against a bar of 0.35 and 1.76 for predicting no change", "least_change_taken_as_resolved": "0.95 eV"}, "conduction offset": {"bar": "missed, with a mean error in a change of 0.70 eV, against a bar of 0.35 and 1.42 for predicting no change", "least_change_taken_as_resolved": "0.95 eV"}}}, "known_limit": "Our DFT code often warns that a k-mesh, which is shifted off Γ, lacks the crystal's symmetry. For 107 bulk crystals with that warning, the HSE06 gaps were within 0.1 eV of VASP's. Its effect on the slabs is untested.", "warnings": ["Nothing tests how far the two crystals would react in time, or whether this interface could be grown. Other faces, endings or oxygen contents can give very different values."], "caution": "Some of these results are doubtful; see the notes after them.", "substrate": {"formula": "SiS2", "space_group": "Ibam", "lattice_lengths_A": [5.58, 9.494, 5.525], "face": "(100)", "cells_in_the_ending": 1, "outer_planes_before_relaxing": "S₂, Si₂ at 1.2 Å, S₂ at 2.3 Å, S₂ at 2.8 Å", "on_the_relaxed_bare_face": "each element's outermost atom lies at a depth of 0.0 Å for S and 1.2 Å for Si", "hse06_gap_eV": 3.87, "r2scan_rvv10_gap_without_spin_orbit_coupling_eV": 3.13, "spin_orbit_coupling_included": false, "bare_ionisation_energy_eV": 6.87, "bare_electron_affinity_eV": 3.0}, "film": {"formula": "Bi2Se3", "space_group": "R-3m", "lattice_lengths_A": [4.148, 4.148, 29.205], "face": "(0001)", "cells_in_the_ending": 1, "outer_planes_before_relaxing": "Se, Bi at 1.6 Å", "on_the_relaxed_bare_face": "each element's outermost atom lies at a depth of 0.0 Å for Se and 1.5 Å for Bi", "note": "The lattice lengths are the unstrained crystal's, and the bare levels the strained film's.", "hse06_gap_eV": null, "r2scan_rvv10_gap_without_spin_orbit_coupling_eV": 0.57, "spin_orbit_coupling_included": true, "bare_ionisation_energy_eV": null, "bare_electron_affinity_eV": null}, "fit": "7 cells of Bi₂Se₃(0001) on 2 of SiS₂(100), with [5-4-10] along [01-1], in 104.9 Å² and 189 atoms; the film is strained by +0.7% and −0.1% in the plane and −0.1% along its normal", "values": {"valence_offset_eV": null, "conduction_offset_eV": null, "work_of_separation_J_per_m2": 0.14, "shortest_distance_across_A": 3.57, "interface_dipole_eV": 0.08, "alignment": null}, "standard_errors": {}, "definitions": {"valence_offset_eV": "The film's valence edge less the substrate's.", "conduction_offset_eV": "The film's conduction edge less the substrate's.", "work_of_separation_J_per_m2": "The energy to part the interface into two relaxed slabs, with the film still strained.", "shortest_distance_across_A": "The shortest distance between an atom of the substrate and one of the film.", "interface_dipole_eV": "How far joining raises the film's levels against the substrate's, from where a common vacuum level puts them."}, "search": ["the learned potential PET-MAD, with D3's dispersion, relaxed 32 placings, and has a work of separation of 0.15 J/m² for this one", "SiS₂ ends, before relaxing and in one cell of its face, in S₂, Si₂ at 1.2 Å, S₂ at 2.3 Å, S₂ at 2.8 Å", "Bi₂Se₃ ends, before relaxing and in one cell of its face, in Se, Bi at 1.6 Å"], "other_endings": [], "bonding": "shortest distance across 3.57 Å (Se–S, the film's atom first); contacts within 1.17 times their covalent radii and 0.7 Å of both atoms' shortest: none", "structure": {"cell_A": [[5.525, 9.494, 0.0], [-5.525, 9.494, 0.0], [0.0, 0.0, 64.0]], "symbols": "S S Si Si S S S S Si Si S S S S Si Si S S S S Si Si S S S S Si Si S S S S Si Si S S S S Si Si S S S S Si Si S S S S Si Si S S S S Si Si S S S S Si Si S S S S Si Si S S S S Si Si S S S S Si Si S S Se Bi Se Bi Se Se Bi Se Bi Se Se Bi Se Bi Se Se Bi Se Bi Se Se Bi Se Bi Se Se Bi Se Bi Se Se Bi Se Bi Se Se Bi Se Bi Se Se Bi Se Bi Se Se Bi Se Bi Se Se Bi Se Bi Se Se Bi Se Bi Se Se Bi Se Bi Se Se Bi Se Bi Se Se Bi Se Bi Se Se Bi Se Bi Se Se Bi Se Bi Se Se Bi Se Bi Se Se Bi Se Bi Se Se Bi Se Bi Se Se Bi Se Bi Se", "substrate_atoms": 84, "positions_from_the_learned_potential_A": [[2.78, 8.35, 7.75], [0.02, 1.13, 7.76], [-4.13, 9.48, 8.92], [-1.36, 9.48, 8.92], [-2.74, 10.62, 10.07], [0.02, 8.33, 10.07], [0.01, 3.62, 10.62], [2.77, 5.87, 10.62], [-1.37, 14.24, 11.79], [1.39, 4.74, 11.79], [0.01, 5.87, 12.96], [-2.75, 13.1, 12.95], [2.76, 8.37, 13.42], [-0.0, 1.13, 13.42], [-4.14, 9.49, 14.59], [-1.38, 9.49, 14.59], [-2.76, 10.62, 15.76], [-0.0, 8.37, 15.76], [-0.0, 3.62, 16.21], [2.76, 5.88, 16.21], [-1.38, 14.24, 17.38], [1.38, 4.75, 17.38], [-0.0, 5.88, 18.55], [-2.76, 13.11, 18.55], [2.76, 8.37, 19.0], [-0.0, 1.13, 19.0], [-4.14, 9.49, 20.17], [-1.38, 9.49, 20.17], [-2.76, 10.62, 21.34], [-0.0, 8.37, 21.34], [0.02, 3.62, 21.79], [2.78, 5.88, 21.79], [-1.36, 14.24, 22.96], [1.4, 4.75, 22.95], [0.02, 5.86, 24.13], [-2.74, 13.12, 24.13], [2.83, 8.31, 24.69], [-0.01, 1.19, 24.68], [-4.11, 9.55, 25.78], [-1.35, 9.51, 25.75], [-2.7, 10.71, 26.89], [0.09, 17.89, 26.98], [-2.75, 8.35, 7.75], [0.02, 10.62, 7.76], [1.4, 9.48, 8.92], [4.16, 9.48, 8.92], [2.78, 10.62, 10.07], [0.02, 17.82, 10.07], [0.01, 13.12, 10.62], [-2.75, 5.87, 10.62], [-1.37, 4.74, 11.79], [1.39, 14.24, 11.79], [0.01, 15.36, 12.96], [2.77, 13.1, 12.95], [-2.76, 8.37, 13.42], [-0.0, 10.62, 13.42], [1.38, 9.49, 14.59], [4.14, 9.49, 14.59], [2.76, 10.62, 15.76], [-0.0, 17.86, 15.76], [-0.0, 13.11, 16.21], [-2.76, 5.88, 16.21], [-1.38, 4.75, 17.38], [1.38, 14.24, 17.38], [-0.0, 15.37, 18.55], [2.76, 13.11, 18.55], [-2.76, 8.37, 19.0], [-0.0, 10.62, 19.0], [1.38, 9.49, 20.17], [4.14, 9.49, 20.17], [2.76, 10.62, 21.34], [-0.0, 17.86, 21.34], [0.02, 13.11, 21.79], [-2.74, 5.87, 21.8], [-1.36, 4.74, 22.96], [1.4, 14.24, 22.96], [0.02, 15.36, 24.14], [2.78, 13.12, 24.14], [-2.75, 8.4, 24.6], [0.08, 10.63, 24.63], [1.41, 9.45, 25.81], [4.18, 9.49, 25.84], [2.76, 10.57, 27.02], [-0.02, 8.31, 26.9], [-4.05, 11.09, 56.25], [0.68, 3.86, 54.72], [-2.48, 12.91, 52.78], [2.25, 5.68, 50.87], [0.66, 3.88, 49.31], [-2.49, 12.9, 46.57], [2.24, 5.67, 45.01], [0.67, 3.87, 43.08], [-2.49, 12.91, 41.15], [2.24, 5.68, 39.59], [0.67, 3.86, 36.85], [-2.49, 12.91, 35.29], [2.24, 5.69, 33.38], [0.66, 3.88, 31.46], [-2.5, 12.93, 29.92], [-0.9, 8.38, 56.25], [-1.69, 10.64, 54.72], [0.68, 10.2, 52.78], [-0.12, 12.46, 50.87], [-1.71, 10.66, 49.31], [0.67, 10.19, 46.57], [-0.12, 12.45, 45.01], [-1.7, 10.65, 43.08], [0.67, 10.2, 41.15], [-0.13, 12.46, 39.59], [-1.7, 10.64, 36.85], [0.67, 10.19, 35.29], [-0.12, 12.47, 33.37], [-1.71, 10.66, 31.46], [0.64, 10.24, 29.93], [0.68, 16.52, 56.25], [-0.11, 18.78, 54.72], [-3.27, 8.84, 52.78], [-4.07, 11.11, 50.87], [5.4, 9.3, 49.31], [-3.28, 8.83, 46.57], [-4.07, 11.1, 45.01], [5.4, 9.29, 43.08], [-3.28, 8.85, 41.15], [-4.07, 11.11, 39.59], [-0.12, 18.78, 36.85], [-3.28, 8.84, 35.29], [-4.08, 11.09, 33.38], [5.39, 9.3, 31.45], [-3.27, 8.83, 29.94], [-1.68, 4.31, 56.25], [-2.48, 6.58, 54.72], [-0.11, 6.13, 52.78], [-0.91, 8.39, 50.87], [-2.5, 6.59, 49.31], [-0.12, 6.12, 46.57], [-0.91, 8.39, 45.01], [-2.49, 6.58, 43.08], [-0.12, 6.13, 41.15], [-0.92, 8.4, 39.59], [-2.49, 6.57, 36.85], [-0.12, 6.12, 35.29], [-0.92, 8.39, 33.38], [-2.51, 6.58, 31.46], [-0.14, 6.12, 29.92], [-0.11, 12.45, 56.25], [-0.9, 14.71, 54.72], [1.46, 14.26, 52.78], [0.67, 16.53, 50.87], [-0.92, 14.73, 49.31], [1.46, 14.26, 46.57], [0.67, 16.52, 45.01], [-0.91, 14.72, 43.08], [1.46, 14.27, 41.15], [0.66, 16.53, 39.59], [-0.91, 14.71, 36.85], [1.46, 14.26, 35.29], [0.66, 16.53, 33.38], [-0.93, 14.73, 31.44], [1.44, 14.28, 29.9], [3.05, 9.74, 56.25], [2.26, 12.0, 54.72], [-0.9, 2.06, 52.78], [-1.7, 4.32, 50.87], [2.24, 12.01, 49.31], [-0.91, 2.05, 46.57], [-1.7, 4.32, 45.01], [2.25, 12.0, 43.08], [-0.91, 2.06, 41.15], [-1.71, 4.33, 39.59], [2.25, 12.0, 36.85], [-0.91, 2.06, 35.29], [-1.7, 4.32, 33.39], [2.23, 12.03, 31.44], [-0.89, 2.08, 29.91], [2.26, 5.67, 56.25], [1.47, 7.93, 54.72], [3.83, 7.48, 52.78], [3.03, 9.75, 50.87], [1.45, 7.94, 49.31], [3.83, 7.48, 46.57], [3.03, 9.74, 45.01], [1.46, 7.94, 43.08], [3.82, 7.49, 41.15], [3.03, 9.75, 39.59], [1.46, 7.93, 36.85], [3.82, 7.48, 35.29], [3.03, 9.75, 33.37], [1.43, 7.95, 31.45], [3.77, 7.5, 29.91]], "relaxed_positions_A": [[2.78, 8.35, 7.75], [0.02, 1.13, 7.76], [-4.13, 9.48, 8.92], [-1.36, 9.48, 8.92], [-2.74, 10.62, 10.07], [0.02, 8.33, 10.07], [0.01, 3.62, 10.62], [2.77, 5.87, 10.62], [-1.37, 14.24, 11.79], [1.39, 4.74, 11.79], [0.01, 5.87, 12.96], [-2.75, 13.1, 12.95], [2.76, 8.37, 13.42], [0.0, 1.13, 13.42], [-4.14, 9.49, 14.59], [-1.38, 9.49, 14.59], [-2.76, 10.62, 15.76], [0.0, 8.37, 15.76], [0.0, 3.62, 16.21], [2.76, 5.88, 16.21], [-1.38, 14.24, 17.38], [1.38, 4.75, 17.38], [0.0, 5.88, 18.55], [-2.76, 13.11, 18.55], [2.76, 8.37, 19.0], [0.0, 1.13, 19.0], [-4.14, 9.49, 20.17], [-1.38, 9.49, 20.17], [-2.76, 10.62, 21.34], [0.0, 8.37, 21.34], [0.02, 3.62, 21.79], [2.78, 5.88, 21.79], [-1.36, 14.24, 22.96], [1.4, 4.75, 22.95], [0.02, 5.86, 24.13], [-2.74, 13.12, 24.13], [2.83, 8.31, 24.69], [-0.01, 1.19, 24.68], [-4.11, 9.55, 25.78], [-1.35, 9.51, 25.75], [-2.7, 10.71, 26.89], [0.09, 17.89, 26.98], [-2.75, 8.35, 7.75], [0.02, 10.62, 7.76], [1.4, 9.48, 8.92], [4.16, 9.48, 8.92], [2.78, 10.62, 10.07], [0.02, 17.82, 10.07], [0.01, 13.12, 10.62], [-2.75, 5.87, 10.62], [-1.37, 4.74, 11.79], [1.39, 14.24, 11.79], [0.01, 15.36, 12.96], [2.77, 13.1, 12.95], [-2.76, 8.37, 13.42], [0.0, 10.62, 13.42], [1.38, 9.49, 14.59], [4.14, 9.49, 14.59], [2.76, 10.62, 15.76], [0.0, 17.86, 15.76], [0.0, 13.11, 16.21], [-2.76, 5.88, 16.21], [-1.38, 4.75, 17.38], [1.38, 14.24, 17.38], [0.0, 15.37, 18.55], [2.76, 13.11, 18.55], [-2.76, 8.37, 19.0], [0.0, 10.62, 19.0], [1.38, 9.49, 20.17], [4.14, 9.49, 20.17], [2.76, 10.62, 21.34], [0.0, 17.86, 21.34], [0.02, 13.11, 21.79], [-2.74, 5.87, 21.8], [-1.36, 4.74, 22.96], [1.4, 14.24, 22.96], [0.02, 15.36, 24.14], [2.78, 13.12, 24.14], [-2.75, 8.4, 24.6], [0.08, 10.63, 24.63], [1.41, 9.45, 25.81], [4.18, 9.49, 25.84], [2.76, 10.57, 27.02], [-0.02, 8.31, 26.9], [-4.05, 11.09, 56.25], [0.68, 3.86, 54.72], [-2.48, 12.91, 52.78], [2.25, 5.68, 50.87], [0.66, 3.88, 49.31], [-2.49, 12.9, 46.57], [2.24, 5.67, 45.01], [0.67, 3.87, 43.08], [-2.49, 12.91, 41.15], [2.24, 5.68, 39.59], [0.67, 3.86, 36.85], [-2.49, 12.91, 35.29], [2.24, 5.69, 33.38], [0.66, 3.88, 31.46], [-2.5, 12.93, 29.92], [-0.9, 8.38, 56.25], [-1.69, 10.64, 54.72], [0.68, 10.2, 52.78], [-0.12, 12.46, 50.87], [-1.71, 10.66, 49.31], [0.67, 10.19, 46.57], [-0.12, 12.45, 45.01], [-1.7, 10.65, 43.08], [0.67, 10.2, 41.15], [-0.13, 12.46, 39.59], [-1.7, 10.64, 36.85], [0.67, 10.19, 35.29], [-0.12, 12.47, 33.37], [-1.71, 10.66, 31.46], [0.64, 10.24, 29.93], [0.68, 16.52, 56.25], [-0.11, 18.78, 54.72], [-3.27, 8.84, 52.78], [-4.07, 11.11, 50.87], [5.4, 9.3, 49.31], [-3.28, 8.83, 46.57], [-4.07, 11.1, 45.01], [5.4, 9.29, 43.08], [-3.28, 8.85, 41.15], [-4.07, 11.11, 39.59], [-0.12, 18.78, 36.85], [-3.28, 8.84, 35.29], [-4.08, 11.09, 33.38], [5.39, 9.3, 31.45], [-3.27, 8.83, 29.94], [-1.68, 4.31, 56.25], [-2.48, 6.58, 54.72], [-0.11, 6.13, 52.78], [-0.91, 8.39, 50.87], [-2.5, 6.59, 49.31], [-0.12, 6.12, 46.57], [-0.91, 8.39, 45.01], [-2.49, 6.58, 43.08], [-0.12, 6.13, 41.15], [-0.92, 8.4, 39.59], [-2.49, 6.57, 36.85], [-0.12, 6.12, 35.29], [-0.92, 8.39, 33.38], [-2.51, 6.58, 31.46], [-0.14, 6.12, 29.92], [-0.11, 12.45, 56.25], [-0.9, 14.71, 54.72], [1.46, 14.26, 52.78], [0.67, 16.53, 50.87], [-0.92, 14.73, 49.31], [1.46, 14.26, 46.57], [0.67, 16.52, 45.01], [-0.91, 14.72, 43.08], [1.46, 14.27, 41.15], [0.66, 16.53, 39.59], [-0.91, 14.71, 36.85], [1.46, 14.26, 35.29], [0.66, 16.53, 33.38], [-0.93, 14.73, 31.44], [1.44, 14.28, 29.9], [3.05, 9.74, 56.25], [2.26, 12.0, 54.72], [-0.9, 2.06, 52.78], [-1.7, 4.32, 50.87], [2.24, 12.01, 49.31], [-0.91, 2.05, 46.57], [-1.7, 4.32, 45.01], [2.25, 12.0, 43.08], [-0.91, 2.06, 41.15], [-1.71, 4.33, 39.59], [2.25, 12.0, 36.85], [-0.91, 2.06, 35.29], [-1.7, 4.32, 33.39], [2.23, 12.03, 31.44], [-0.89, 2.08, 29.91], [2.26, 5.67, 56.25], [1.47, 7.93, 54.72], [3.83, 7.48, 52.78], [3.03, 9.75, 50.87], [1.45, 7.94, 49.31], [3.83, 7.48, 46.57], [3.03, 9.74, 45.01], [1.46, 7.94, 43.08], [3.82, 7.49, 41.15], [3.03, 9.75, 39.59], [1.46, 7.93, 36.85], [3.82, 7.48, 35.29], [3.03, 9.75, 33.37], [1.43, 7.95, 31.45], [3.77, 7.5, 29.91]], "largest_force_eV_per_A": 0.056}, "notes_on_the_results": {"warnings": ["Over the whole zone, and with spin–orbit coupling, HSE06 leaves Bi₂Se₃ next to no gap, so it has no band edges to line up."], "why_null": "Values of hse06_gap_eV, bare_ionisation_energy_eV, bare_electron_affinity_eV, valence_offset_eV, conduction_offset_eV and alignment that aren't known to be sound are left out."}, "run_times": ["structure search with the learned potential PET-MAD and D3 (189 atoms): 309 s on 16 vCPUs (AMD EPYC).", "r²SCAN+rVV10 potentials and edges of a bulk crystal in our DFT code, 2 runs (5 to 6 atoms): 4 to 10 s each on 16 vCPUs (AMD EPYC, Intel Xeon).", "HSE06 band edges of a bulk crystal in our DFT code, 2 runs (5 to 6 atoms): 7 to 9 s each on 16 vCPUs (AMD EPYC).", "r²SCAN+rVV10 relaxation of a slab in our DFT code, 3 runs (84 to 189 atoms): 67 to 270 s each on 16 vCPUs (AMD EPYC).", "r²SCAN+rVV10 single point of a slab in our DFT code, 3 runs (84 to 189 atoms): 48 to 232 s each on 16 vCPUs (AMD EPYC, Intel Xeon).", "HSE06 band edges of SiS₂, at listed points and over the zone, in our DFT code (6 atoms): 10 s on 16 vCPUs (Intel Xeon).", "HSE06 band edges of Bi₂Se₃, at listed points and over the zone, in our DFT code (5 atoms): 15 s on 16 vCPUs (AMD EPYC).", "HSE06 band edges of Bi₂Se₃ over the zone, without and with spin–orbit coupling, each started from r²SCAN, in our DFT code (5 atoms): 351 s on 16 vCPUs (Intel Xeon)."]}